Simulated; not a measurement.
{"material": "amorphous Si₄₇La₃₆Y₁₇ oxide", "family": "silicate, aluminate and oxynitride glasses", "design": {"Al": 0, "Mg": 0, "Sr": 0, "La": 36, "Y": 17, "Sc": 0, "Ta": 0, "Ti": 0, "nitrogen": 0}, "nominal_atomic_percent": {"Si": 17.18, "La": 13.16, "Y": 6.22, "O": 63.44}, "method": "One small cell of this glass, which a learned potential quenched from the melt. r²SCAN in the DFT code relaxed the atoms without spin, in a cell whose volume the potential had set, and HSE06 was run on the result. A gap lies between a cell's highest filled and lowest empty levels at Γ, so tail and defect states count. The formation energy is from the elements' crystals and O₂ and N₂ molecules, with no correction. The quench is many orders of magnitude faster than any real melt's, and the glass has no hydrogen or pores, so a deposited film may be denser or lighter. This composition may crystallise or unmix when it is really melted.", "check_against_measurements": "None of these values has been checked against measurements.", "atoms_in_the_cell": {"La": 10, "O": 52, "Si": 14, "Y": 6}, "shows_crystalline_order": false, "formation_energy_ev_per_atom": -3.398, "r2scan_gap_ev": 4.533, "hse06_gap_ev": 5.665, "relaxation": {"converged": true, "steps": 8, "energy_change_ev": -0.122, "largest_force_left_ev_per_angstrom": 0.047}, "structure_from_the_learned_potential": {"cubic_cell_side_angstrom": 10.563, "positions_angstrom": {"La": [[3.305, 9.114, 2.619], [4.503, 0.083, 9.666], [3.163, 4.329, 5.843], [10.024, 5.973, 6.471], [2.795, 5.329, 1.963], [8.415, 7.679, 9.392], [10.099, 9.436, 3.732], [6.328, 3.791, 10.347], [10.473, 4.441, 10.406], [3.148, 6.594, 8.991]], "O": [[6.5, 5.438, 3.399], [5.372, 5.434, 6.154], [1.523, 6.472, 0.117], [9.686, 5.688, 8.784], [4.07, 4.403, 3.81], [2.287, 6.483, 6.567], [7.31, 2.039, 6.255], [5.414, 8.629, 5.935], [7.258, 6.713, 7.346], [1.483, 0.278, 3.246], [2.93, 10.046, 0.585], [0.592, 7.805, 5.071], [0.191, 8.788, 10.146], [6.863, 6.312, 0.647], [9.701, 2.904, 3.461], [8.679, 6.219, 4.688], [10.18, 0.797, 8.885], [9.67, 6.712, 0.71], [4.632, 0.195, 7.057], [8.351, 3.509, 1.256], [4.461, 2.587, 9.387], [7.108, 4.138, 7.865], [8.08, 10.236, 7.739], [1.77, 2.984, 3.076], [9.588, 3.143, 7.225], [8.174, 9.188, 5.434], [2.908, 7.078, 3.95], [5.225, 5.524, 8.822], [7.815, 2.003, 8.9], [4.122, 6.924, 0.647], [2.16, 1.391, 9.206], [2.851, 9.01, 5.749], [3.791, 1.281, 3.231], [2.196, 1.887, 5.385], [8.445, 8.294, 2.619], [2.275, 3.542, 7.88], [10.469, 2.092, 0.948], [10.278, 0.012, 6.135], [8.228, 10.268, 10.343], [1.015, 8.291, 2.035], [4.96, 4.28, 1.509], [0.283, 4.992, 2.386], [6.059, 2.749, 3.322], [5.603, 8.151, 2.369], [6.062, 8.687, 10.466], [6.054, 0.136, 3.651], [2.322, 3.901, 10.435], [0.808, 4.446, 5.009], [5.616, 1.018, 1.251], [9.686, 8.213, 7.46], [3.808, 8.644, 8.229], [8.642, 0.819, 2.382]], "Si": [[9.21, 2.277, 1.989], [8.02, 2.837, 7.423], [0.438, 3.868, 3.556], [2.155, 7.558, 5.315], [2.864, 2.884, 9.277], [8.61, 0.555, 9.062], [5.379, 1.36, 2.825], [5.483, 4.258, 3.058], [4.142, 9.228, 6.749], [9.194, 9.514, 6.687], [5.663, 7.414, 0.888], [2.271, 1.58, 3.799], [6.208, 5.488, 7.531], [0.476, 7.619, 0.657]], "Y": [[6.51, 0.14, 5.802], [8.507, 6.059, 2.492], [6.709, 7.058, 5.06], [7.188, 9.831, 1.732], [0.893, 0.258, 0.131], [0.759, 1.735, 7.155]]}}, "structure_relaxed_by_dft": {"cubic_cell_side_angstrom": 10.563, "positions_angstrom": {"La": [[3.328, 9.08, 2.653], [4.54, 0.086, 9.67], [3.112, 4.341, 5.818], [9.947, 5.995, 6.449], [2.79, 5.32, 1.963], [8.408, 7.657, 9.427], [10.098, 9.402, 3.73], [6.346, 3.793, 10.346], [10.462, 4.441, 10.38], [3.197, 6.636, 8.987]], "O": [[6.518, 5.391, 3.401], [5.343, 5.41, 6.175], [1.522, 6.477, 0.053], [9.57, 5.683, 8.789], [4.067, 4.419, 3.802], [2.285, 6.507, 6.64], [7.321, 2.074, 6.241], [5.393, 8.675, 5.875], [7.244, 6.731, 7.293], [1.45, 0.286, 3.163], [2.973, 9.995, 0.578], [0.593, 7.777, 5.074], [0.146, 8.83, 10.273], [6.876, 6.283, 0.683], [9.701, 2.901, 3.472], [8.624, 6.318, 4.666], [10.188, 0.788, 8.904], [9.687, 6.684, 0.713], [4.631, 0.241, 7.014], [8.347, 3.507, 1.268], [4.484, 2.599, 9.383], [7.176, 4.177, 7.837], [8.08, 10.267, 7.722], [1.763, 3.006, 3.054], [9.626, 3.124, 7.228], [8.191, 9.214, 5.415], [2.951, 7.037, 4.043], [5.289, 5.538, 8.845], [7.838, 2.029, 8.892], [4.13, 6.903, 0.7], [2.2, 1.392, 9.224], [2.825, 9.036, 5.758], [3.758, 1.29, 3.2], [2.157, 1.865, 5.34], [8.493, 8.308, 2.529], [2.304, 3.552, 7.893], [10.469, 2.104, 0.964], [10.299, 10.545, 6.151], [8.152, 10.305, 10.321], [1.096, 8.151, 2.085], [4.966, 4.247, 1.508], [0.272, 5.001, 2.394], [6.033, 2.722, 3.347], [5.631, 8.09, 2.43], [6.05, 8.656, 10.522], [5.988, 0.112, 3.608], [2.359, 3.902, 10.454], [0.788, 4.48, 4.997], [5.607, 1.048, 1.229], [9.674, 8.214, 7.479], [3.851, 8.674, 8.201], [8.65, 0.811, 2.395]], "Si": [[9.212, 2.275, 2.0], [8.044, 2.849, 7.41], [0.426, 3.871, 3.554], [2.153, 7.554, 5.366], [2.891, 2.898, 9.286], [8.601, 0.57, 9.057], [5.344, 1.361, 2.798], [5.483, 4.23, 3.056], [4.147, 9.278, 6.714], [9.181, 9.51, 6.694], [5.678, 7.381, 0.939], [2.233, 1.579, 3.75], [6.228, 5.493, 7.519], [0.491, 7.596, 0.686]], "Y": [[6.526, 0.174, 5.755], [8.511, 6.039, 2.491], [6.608, 7.031, 5.02], [7.184, 9.838, 1.728], [0.93, 0.296, 0.164], [0.764, 1.682, 7.145]]}}, "run_times": ["a learned potential's quench at 7 K/ps in LAMMPS, 4 melts to a run, 4 runs (402 atoms): 3,534 to 3,935 s each on 4 vCPUs (AMD EPYC).", "a learned potential's quench of 6 small cells in LAMMPS (82 atoms): 274 s on 4 vCPUs (AMD EPYC).", "r²SCAN relaxation, 6 runs (82 atoms): 65 to 102 s each on 16 vCPUs (Intel Xeon).", "r²SCAN single point, 6 runs (82 atoms): 9 to 16 s each on 16 vCPUs (Intel Xeon).", "HSE06 single point, 6 runs (82 atoms): 19 to 41 s each on 16 vCPUs (Intel Xeon)."]}